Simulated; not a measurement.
{"material": "P2₁/m HfS₃(001) on I4₁/amd LuVO₄(110)", "family": "junctions of semiconductors and insulators", "design": {"substrate": "LuVO4", "film": "HfS3", "fit": 1}, "method": "One abrupt interface between two stoichiometric slabs in vacuum, at 0 K, with the film strained to the substrate. Indices are on the axes of each space group's standard setting. Each crystal was relaxed beforehand in r²SCAN+rVV10 in VASP. The learned potential PET-MAD ranked its faces and endings, and with D3 chose the arrangement, and but for magnetic metals and some other magnets set the film's thinning and inner displacements and each slab's far face, which DFT holds as they are. r²SCAN+rVV10 in our DFT code (PAW, 480 eV, dipole correction) relaxed up to 6 Å on each side of the interface, and the same atoms of each slab alone, for up to three pairs of endings. The values are those of the pair with the highest work of separation less the cost of its two cuts, which is the potential's less what the bare slabs gain in DFT. Band edges are those of the unstrained bulk crystals in HSE06, plus any spin–orbit shift from r²SCAN in VASP, lined up by the atoms' potentials in each slab's middle, and followed to the interface along any field there.", "check_against_measurements": {"summary": "The valence offsets were compared with published measurements on 103 pairs, whatever face was measured, and the conduction offsets on 40, many of them derived from measured gaps. They were 0.91 and 0.93 eV off (root mean square). Half of the valence offsets were within 0.38 eV, but 19 missed by over 1 eV, and the worst by 3.9 eV. Sorted afterwards, those with a face that is said to be made neutral by a partly filled plane, or with a warning of a field, did no better than predicting no change, and those with a gap of over 6 eV were about 1.2 eV off. The work and the dipole are unchecked. About a fifth of the library was added after this comparison: most of its magnets, ordered alloys and semimetals, every crystal of over 24 atoms, and those with Pr, Nd or a noble gas.", "properties": {"valence offset": {"bar": "missed, with a mean error in a change of 0.92 eV, against a bar of 0.35 and 1.76 for predicting no change", "least_change_taken_as_resolved": "0.95 eV"}, "conduction offset": {"bar": "missed, with a mean error in a change of 0.70 eV, against a bar of 0.35 and 1.42 for predicting no change", "least_change_taken_as_resolved": "0.95 eV"}}}, "known_limit": "Where our DFT code holds a lanthanide's 4f shell in the core, it uses pslibrary's PAW files with an added f projector. That projector was set by agreement with VASP, so a repeat in VASP isn't wholly independent.", "warnings": ["The 4f electrons of Lu are held in the core, as for a trivalent atom, by pslibrary's PAW files with an added f projector that was set by agreement with VASP.", "Nothing tests how far the two crystals would react in time, or whether this interface could be grown. Other faces, endings or oxygen contents can give very different values."], "substrate": {"formula": "LuVO4", "space_group": "I4_1/amd", "lattice_lengths_A": [6.945, 6.945, 6.195], "face": "(110)", "cells_in_the_ending": 1, "outer_planes_before_relaxing": "O₂, LuV at 0.9 Å, O₂ at 1.9 Å, O₂ at 2.5 Å", "on_the_relaxed_bare_face": "each element's outermost atom lies at a depth of 0.0 Å for O, 0.9 Å for V and 1.1 Å for Lu", "hse06_gap_eV": 4.42, "r2scan_rvv10_gap_without_spin_orbit_coupling_eV": 3.26, "spin_orbit_coupling_included": true, "bare_ionisation_energy_eV": 8.89, "bare_electron_affinity_eV": 4.47}, "film": {"formula": "HfS3", "space_group": "P2_1/m", "lattice_lengths_A": [5.096, 3.591, 8.996], "face": "(001)", "cells_in_the_ending": 1, "outer_planes_before_relaxing": "S₂, Hf at 1.6 Å, S at 2.5 Å", "on_the_relaxed_bare_face": "each element's outermost atom lies at a depth of 0.0 Å for S and 1.6 Å for Hf", "note": "The lattice lengths are the unstrained crystal's, and the bare levels the strained film's.", "hse06_gap_eV": 1.94, "r2scan_rvv10_gap_without_spin_orbit_coupling_eV": 1.41, "spin_orbit_coupling_included": true, "bare_ionisation_energy_eV": 6.48, "bare_electron_affinity_eV": 4.54}, "fit": "5 cells of HfS₃(001) on 3 of LuVO₄(110), with [110] along [001], in 91.3 Å² and 264 atoms; the film is strained by +3.3% and −3.5% in the plane and +0.6% along its normal", "values": {"valence_offset_eV": 2.13, "conduction_offset_eV": -0.35, "work_of_separation_J_per_m2": 0.25, "shortest_distance_across_A": 2.91, "interface_dipole_eV": -0.28, "alignment": "straddling (type I), with the lower conduction edge in HfS₃ and the higher valence edge in HfS₃"}, "standard_errors": {}, "definitions": {"valence_offset_eV": "The film's valence edge less the substrate's.", "conduction_offset_eV": "The film's conduction edge less the substrate's.", "work_of_separation_J_per_m2": "The energy to part the interface into two relaxed slabs, with the film still strained.", "shortest_distance_across_A": "The shortest distance between an atom of the substrate and one of the film.", "interface_dipole_eV": "How far joining raises the film's levels against the substrate's, from where a common vacuum level puts them."}, "search": ["the learned potential PET-MAD, with D3's dispersion, relaxed 32 placings, and has a work of separation of 0.25 J/m² for this one", "LuVO₄ ends, before relaxing and in one cell of its face, in O₂, LuV at 0.9 Å, O₂ at 1.9 Å, O₂ at 2.5 Å", "HfS₃ ends, before relaxing and in one cell of its face, in S₂, Hf at 1.6 Å, S at 2.5 Å"], "other_endings": [], "bonding": "shortest distance across 2.91 Å (S–O, the film's atom first); contacts within 1.17 times their covalent radii and 0.7 Å of both atoms' shortest: none", "structure": {"cell_A": [[3.305, 5.24, 0.0], [-14.114, 5.24, 0.0], [0.0, 0.0, 60.48]], "symbols": "O O Lu V O O O O Lu V O O O O Lu V O O O O Lu V O O O O Lu V O O O O Lu V O O O O Lu V O O O O Lu V O O O O Lu V O O O O Lu V O O O O Lu V O O O O Lu V O O O O Lu V O O O O Lu V O O O O Lu V O O O O Lu V O O O O Lu V O O O O Lu V O O O O Lu V O O O O Lu V O O O O Lu V O O O O Lu V O O O O Lu V O O O O Lu V O O S S Hf S S Hf S S S S Hf S S Hf S S S S Hf S S Hf S S S S Hf S S Hf S S S S Hf S S Hf S S S S Hf S S Hf S S S S Hf S S Hf S S S S Hf S S Hf S S S S Hf S S Hf S S S S Hf S S Hf S S S S Hf S S Hf S S S S Hf S S Hf S S S S Hf S S Hf S S S S Hf S S Hf S S S S Hf S S Hf S S", "substrate_atoms": 144, "positions_from_the_learned_potential_A": [[-3.81, 6.4, 7.39], [-9.49, 9.32, 7.39], [-5.41, 5.24, 8.5], [-9.56, 7.86, 8.25], [-5.18, 7.52, 9.21], [-8.14, 8.21, 9.22], [-6.93, 5.66, 9.96], [-9.69, 4.82, 9.97], [-6.66, 7.86, 10.82], [-8.31, 5.24, 10.87], [-8.51, 6.64, 11.8], [-8.1, 3.83, 11.79], [-7.7, 9.07, 12.42], [-5.61, 6.65, 12.41], [-9.56, 7.86, 13.34], [-5.4, 5.24, 13.34], [-12.58, 4.81, 14.27], [-4.04, 5.67, 14.27], [-5.29, 8.29, 14.87], [-8.02, 7.43, 14.87], [-8.31, 5.24, 15.8], [-6.66, 7.86, 15.8], [-10.16, 4.04, 16.73], [-6.46, 6.44, 16.73], [-3.55, 6.44, 17.33], [-9.76, 9.28, 17.33], [-5.4, 5.24, 18.26], [-9.56, 7.86, 18.26], [-5.12, 7.43, 19.18], [-8.19, 8.29, 19.18], [-6.94, 5.67, 19.78], [-9.68, 4.81, 19.78], [-6.66, 7.86, 20.71], [-8.31, 5.24, 20.71], [-8.51, 6.65, 21.63], [-8.11, 3.84, 21.65], [-7.72, 9.08, 22.24], [-5.6, 6.65, 22.29], [-9.56, 7.86, 23.19], [-5.39, 5.24, 23.2], [-12.6, 4.82, 24.08], [-4.0, 5.65, 24.1], [-5.2, 8.21, 24.87], [-8.05, 7.48, 24.74], [-8.32, 5.25, 25.56], [-6.68, 7.89, 25.74], [-10.03, 4.14, 26.53], [-6.77, 6.48, 26.68], [-9.62, 6.4, 7.39], [-1.18, 4.08, 7.39], [-11.21, 5.24, 8.5], [-1.25, 2.62, 8.25], [-10.98, 7.52, 9.21], [0.17, 2.97, 9.22], [-12.73, 5.66, 9.96], [1.92, 4.82, 9.97], [1.65, 2.62, 10.82], [-14.11, 5.24, 10.87], [-0.2, 1.4, 11.8], [-10.61, 9.07, 11.79], [0.6, 3.83, 12.42], [-11.41, 6.65, 12.41], [-1.25, 2.62, 13.34], [-11.21, 5.24, 13.34], [-0.97, 4.81, 14.27], [-9.84, 5.67, 14.27], [-11.09, 8.29, 14.87], [0.28, 2.19, 14.87], [0.0, 0.0, 15.8], [-12.46, 7.86, 15.8], [1.45, 4.04, 16.73], [-12.26, 6.44, 16.73], [-9.36, 6.44, 17.33], [-1.45, 4.04, 17.33], [-11.21, 5.24, 18.26], [-1.25, 2.62, 18.26], [-10.93, 7.43, 19.18], [0.12, 3.05, 19.18], [-12.75, 5.67, 19.78], [1.94, 4.81, 19.78], [1.65, 2.62, 20.71], [0.0, 0.0, 20.71], [-0.21, 1.4, 21.65], [-10.61, 9.06, 21.63], [0.6, 3.83, 22.29], [-11.42, 6.65, 22.25], [-1.25, 2.62, 23.25], [-11.21, 5.24, 23.17], [-0.98, 4.82, 24.13], [-9.82, 5.65, 24.06], [-11.03, 8.2, 24.8], [0.23, 2.24, 24.85], [-10.8, 10.44, 25.58], [-12.43, 7.81, 25.77], [1.75, 4.0, 26.68], [-12.43, 6.33, 26.59], [-1.31, 1.16, 7.39], [-6.99, 4.08, 7.39], [0.4, 5.24, 8.5], [-7.06, 2.62, 8.25], [-2.67, 2.28, 9.21], [-5.64, 2.97, 9.22], [-1.12, 5.66, 9.96], [-3.89, 4.82, 9.97], [-4.15, 2.62, 10.82], [-2.5, 5.24, 10.87], [-2.7, 6.64, 11.8], [-2.3, 3.83, 11.79], [-5.2, 3.83, 12.42], [-3.1, 1.41, 12.41], [-3.75, 7.86, 13.34], [0.4, 5.24, 13.34], [-6.77, 4.81, 14.27], [1.77, 5.67, 14.27], [-2.79, 3.05, 14.87], [-5.52, 2.19, 14.87], [-2.5, 5.24, 15.8], [-4.15, 2.62, 15.8], [-4.35, 4.04, 16.73], [-0.65, 6.44, 16.73], [-1.05, 1.2, 17.33], [-7.26, 4.04, 17.33], [0.4, 5.24, 18.26], [-3.75, 7.86, 18.26], [-2.62, 2.19, 19.18], [-5.69, 3.05, 19.18], [-1.13, 5.67, 19.78], [-3.87, 4.81, 19.78], [-4.15, 2.62, 20.71], [-2.5, 5.24, 20.71], [-2.7, 6.65, 21.64], [-2.3, 3.83, 21.65], [-5.21, 3.84, 22.27], [-3.11, 1.41, 22.29], [-7.05, 2.62, 23.23], [0.4, 5.24, 23.21], [-6.76, 4.82, 24.12], [1.78, 5.65, 24.13], [-2.72, 2.98, 24.89], [-5.55, 2.25, 24.82], [-2.5, 5.25, 25.6], [-4.16, 2.64, 25.8], [-4.17, 4.13, 26.63], [-0.91, 6.45, 26.71], [2.13, 3.67, 53.09], [-0.79, 2.46, 53.08], [-0.98, 0.44, 51.5], [-12.69, 6.73, 50.65], [-1.73, 2.01, 49.63], [0.67, 3.06, 48.78], [0.47, 1.05, 47.21], [-11.76, 7.17, 47.19], [-1.56, 2.06, 44.13], [0.33, 2.94, 44.11], [0.13, 0.93, 42.54], [-11.58, 7.21, 41.68], [-0.62, 2.5, 40.67], [1.78, 3.55, 39.81], [-12.53, 6.77, 38.23], [1.96, 5.56, 38.22], [-0.45, 2.55, 35.16], [1.44, 3.42, 35.14], [-12.88, 6.65, 33.56], [2.15, 5.6, 32.72], [0.49, 2.98, 31.69], [-1.9, 1.94, 30.85], [-11.44, 7.24, 29.33], [-0.3, 0.77, 29.15], [-10.48, 5.76, 53.09], [-10.09, 9.79, 53.08], [-10.29, 7.78, 51.5], [-7.89, 8.83, 50.65], [-11.04, 9.35, 49.63], [-11.94, 5.16, 48.78], [-8.84, 8.38, 47.21], [-10.26, 4.02, 47.19], [-10.87, 9.4, 44.13], [-12.29, 5.04, 44.11], [-9.18, 8.26, 42.54], [-10.08, 4.07, 41.68], [-9.93, 9.83, 40.67], [-10.83, 5.64, 39.81], [-7.73, 8.87, 38.23], [-10.65, 7.65, 38.22], [-9.76, 9.88, 35.16], [-11.17, 5.52, 35.14], [-8.07, 8.75, 33.56], [-10.47, 7.71, 32.71], [-12.13, 5.08, 31.7], [-11.23, 9.28, 30.83], [-10.0, 4.07, 29.42], [-9.57, 8.14, 29.21], [-5.67, 7.86, 53.09], [-8.59, 6.65, 53.08], [-8.79, 4.63, 51.5], [-6.39, 5.68, 50.65], [-9.54, 6.2, 49.63], [-7.14, 7.25, 48.78], [-7.34, 5.24, 47.21], [-5.45, 6.12, 47.19], [-9.37, 6.25, 44.13], [-7.48, 7.13, 44.11], [-7.68, 5.12, 42.54], [-5.28, 6.17, 41.68], [-8.43, 6.69, 40.67], [-6.03, 7.74, 39.81], [-6.23, 5.72, 38.23], [-9.15, 4.51, 38.22], [-8.25, 6.74, 35.16], [-6.37, 7.62, 35.14], [-6.57, 5.6, 33.56], [-8.96, 4.55, 32.72], [-7.32, 7.17, 31.7], [-9.72, 6.14, 30.85], [-5.14, 6.18, 29.32], [-8.13, 4.96, 29.14], [-4.17, 4.72, 53.09], [-7.09, 3.5, 53.08], [-3.98, 6.73, 51.5], [-4.88, 2.54, 50.65], [-8.04, 3.06, 49.63], [-5.64, 4.11, 48.78], [-2.53, 7.33, 47.21], [-3.95, 2.98, 47.19], [-7.86, 3.11, 44.13], [-5.98, 3.99, 44.11], [-2.88, 7.21, 42.54], [-3.78, 3.02, 41.68], [-6.93, 3.55, 40.67], [-4.53, 4.6, 39.81], [-4.73, 2.58, 38.23], [-4.34, 6.6, 38.22], [-6.75, 3.59, 35.16], [-4.87, 4.47, 35.14], [-5.07, 2.46, 33.56], [-4.16, 6.65, 32.71], [-5.82, 4.03, 31.69], [-4.91, 8.22, 30.84], [-3.66, 3.02, 29.39], [-3.26, 7.07, 29.19], [-2.67, 1.57, 53.09], [-2.29, 5.6, 53.08], [-2.48, 3.59, 51.5], [-0.08, 4.63, 50.65], [-3.23, 5.16, 49.63], [-0.83, 6.21, 48.78], [-1.03, 4.19, 47.21], [0.85, 5.07, 47.19], [-3.06, 5.21, 44.13], [-1.17, 6.08, 44.11], [-1.37, 4.07, 42.54], [1.03, 5.12, 41.68], [-2.12, 5.64, 40.67], [-3.02, 1.45, 39.81], [0.08, 4.67, 38.23], [-2.84, 3.46, 38.22], [-1.95, 5.69, 35.16], [-3.37, 1.33, 35.14], [-0.26, 4.55, 33.56], [-2.66, 3.51, 32.72], [-1.01, 6.12, 31.7], [-3.41, 5.08, 30.84], [1.12, 5.15, 29.38], [-1.79, 3.93, 29.16]], "relaxed_positions_A": [[-3.81, 6.4, 7.39], [-9.49, 9.32, 7.39], [-5.41, 5.24, 8.5], [-9.56, 7.86, 8.25], [-5.18, 7.52, 9.21], [-8.14, 8.21, 9.22], [-6.93, 5.66, 9.96], [-9.69, 4.82, 9.97], [-6.66, 7.86, 10.82], [-8.31, 5.24, 10.87], [-8.51, 6.64, 11.8], [-8.1, 3.83, 11.79], [-7.7, 9.07, 12.42], [-5.61, 6.65, 12.41], [-9.56, 7.86, 13.34], [-5.4, 5.24, 13.34], [-12.58, 4.81, 14.27], [-4.04, 5.67, 14.27], [-5.29, 8.29, 14.87], [-8.02, 7.43, 14.87], [-8.31, 5.24, 15.8], [-6.66, 7.86, 15.8], [-10.16, 4.04, 16.73], [-6.46, 6.44, 16.73], [-3.55, 6.44, 17.33], [-9.76, 9.28, 17.33], [-5.4, 5.24, 18.26], [-9.56, 7.86, 18.26], [-5.12, 7.43, 19.18], [-8.19, 8.29, 19.18], [-6.94, 5.67, 19.78], [-9.68, 4.81, 19.78], [-6.66, 7.86, 20.71], [-8.31, 5.24, 20.71], [-8.49, 6.66, 21.63], [-8.12, 3.83, 21.65], [-7.71, 9.08, 22.21], [-5.6, 6.66, 22.25], [-9.55, 7.86, 23.16], [-5.39, 5.25, 23.16], [-12.59, 4.81, 24.04], [-4.0, 5.68, 24.06], [-5.2, 8.23, 24.78], [-8.05, 7.49, 24.7], [-8.3, 5.27, 25.5], [-6.66, 7.9, 25.68], [-9.97, 4.15, 26.49], [-6.73, 6.47, 26.59], [-9.62, 6.4, 7.39], [-1.18, 4.08, 7.39], [-11.21, 5.24, 8.5], [-1.25, 2.62, 8.25], [-10.98, 7.52, 9.21], [0.17, 2.97, 9.22], [-12.73, 5.66, 9.96], [1.92, 4.82, 9.97], [1.65, 2.62, 10.82], [-14.11, 5.24, 10.87], [-0.2, 1.4, 11.8], [-10.61, 9.07, 11.79], [0.6, 3.83, 12.42], [-11.41, 6.65, 12.41], [-1.25, 2.62, 13.34], [-11.21, 5.24, 13.34], [-0.97, 4.81, 14.27], [-9.84, 5.67, 14.27], [-11.09, 8.29, 14.87], [0.28, 2.19, 14.87], [0.0, 0.0, 15.8], [-12.46, 7.86, 15.8], [1.45, 4.04, 16.73], [-12.26, 6.44, 16.73], [-9.36, 6.44, 17.33], [-1.45, 4.04, 17.33], [-11.21, 5.24, 18.26], [-1.25, 2.62, 18.26], [-10.93, 7.43, 19.18], [0.12, 3.05, 19.18], [-12.75, 5.67, 19.78], [1.94, 4.81, 19.78], [1.65, 2.62, 20.71], [0.0, 0.0, 20.71], [-0.19, 1.41, 21.65], [-10.62, 9.06, 21.63], [0.6, 3.83, 22.25], [-11.4, 6.65, 22.22], [-1.25, 2.62, 23.21], [-11.2, 5.24, 23.14], [-0.97, 4.81, 24.08], [-9.81, 5.67, 24.03], [-11.04, 8.22, 24.72], [0.23, 2.26, 24.79], [-10.79, 10.46, 25.51], [-12.43, 7.84, 25.7], [1.77, 4.03, 26.61], [-12.42, 6.35, 26.51], [-1.31, 1.16, 7.39], [-6.99, 4.08, 7.39], [0.4, 5.24, 8.5], [-7.06, 2.62, 8.25], [-2.67, 2.28, 9.21], [-5.64, 2.97, 9.22], [-1.12, 5.66, 9.96], [-3.89, 4.82, 9.97], [-4.15, 2.62, 10.82], [-2.5, 5.24, 10.87], [-2.7, 6.64, 11.8], [-2.3, 3.83, 11.79], [-5.2, 3.83, 12.42], [-3.1, 1.41, 12.41], [-3.75, 7.86, 13.34], [0.4, 5.24, 13.34], [-6.77, 4.81, 14.27], [1.77, 5.67, 14.27], [-2.79, 3.05, 14.87], [-5.52, 2.19, 14.87], [-2.5, 5.24, 15.8], [-4.15, 2.62, 15.8], [-4.35, 4.04, 16.73], [-0.65, 6.44, 16.73], [-1.05, 1.2, 17.33], [-7.26, 4.04, 17.33], [0.4, 5.24, 18.26], [-3.75, 7.86, 18.26], [-2.62, 2.19, 19.18], [-5.69, 3.05, 19.18], [-1.13, 5.67, 19.78], [-3.87, 4.81, 19.78], [-4.15, 2.62, 20.71], [-2.5, 5.24, 20.71], [-2.69, 6.66, 21.64], [-2.31, 3.83, 21.64], [-5.2, 3.84, 22.24], [-3.09, 1.41, 22.25], [-7.04, 2.63, 23.2], [0.41, 5.24, 23.17], [-6.76, 4.82, 24.08], [1.79, 5.67, 24.08], [-2.72, 2.99, 24.79], [-5.55, 2.26, 24.76], [-2.49, 5.26, 25.53], [-4.15, 2.64, 25.73], [-4.13, 4.13, 26.56], [-0.89, 6.43, 26.61], [2.1, 3.65, 53.09], [-0.82, 2.44, 53.08], [-1.01, 0.42, 51.5], [-12.73, 6.71, 50.64], [-1.77, 2.0, 49.63], [0.64, 3.05, 48.78], [0.44, 1.03, 47.2], [-11.79, 7.15, 47.18], [-1.59, 2.04, 44.13], [0.29, 2.92, 44.11], [0.09, 0.91, 42.53], [-11.62, 7.2, 41.68], [-0.66, 2.48, 40.66], [1.75, 3.53, 39.8], [-12.57, 6.75, 38.23], [1.93, 5.54, 38.21], [-0.48, 2.53, 35.15], [1.4, 3.41, 35.13], [-12.91, 6.63, 33.56], [2.12, 5.59, 32.71], [0.45, 2.96, 31.68], [-1.93, 1.93, 30.84], [-11.5, 7.21, 29.34], [-0.34, 0.76, 29.13], [-10.51, 5.75, 53.09], [-10.13, 9.77, 53.08], [-10.32, 7.76, 51.5], [-7.92, 8.81, 50.64], [-11.08, 9.33, 49.63], [-11.98, 5.14, 48.78], [-8.87, 8.36, 47.2], [-10.29, 4.01, 47.18], [-10.9, 9.38, 44.13], [-12.32, 5.02, 44.11], [-9.22, 8.24, 42.53], [-10.12, 4.05, 41.68], [-9.97, 9.82, 40.66], [-10.87, 5.63, 39.8], [-7.76, 8.85, 38.23], [-10.68, 7.63, 38.21], [-9.79, 9.86, 35.15], [-11.21, 5.5, 35.13], [-8.1, 8.73, 33.56], [-10.5, 7.69, 32.7], [-12.16, 5.06, 31.69], [-11.25, 9.26, 30.82], [-10.02, 4.05, 29.39], [-9.62, 8.11, 29.16], [-5.71, 7.84, 53.09], [-8.63, 6.63, 53.08], [-8.82, 4.62, 51.5], [-6.42, 5.66, 50.64], [-9.57, 6.19, 49.63], [-7.17, 7.24, 48.78], [-7.37, 5.22, 47.2], [-5.49, 6.1, 47.18], [-9.4, 6.24, 44.13], [-7.51, 7.11, 44.11], [-7.71, 5.1, 42.53], [-5.31, 6.15, 41.68], [-8.46, 6.67, 40.66], [-6.06, 7.72, 39.8], [-6.26, 5.71, 38.23], [-9.18, 4.49, 38.21], [-8.29, 6.72, 35.15], [-6.4, 7.6, 35.13], [-6.6, 5.58, 33.56], [-9.0, 4.54, 32.71], [-7.36, 7.15, 31.69], [-9.75, 6.12, 30.83], [-5.18, 6.15, 29.32], [-8.16, 4.94, 29.12], [-4.21, 4.7, 53.09], [-7.13, 3.49, 53.08], [-4.02, 6.71, 51.5], [-4.92, 2.52, 50.64], [-8.07, 3.04, 49.63], [-5.67, 4.09, 48.78], [-2.57, 7.32, 47.2], [-3.99, 2.96, 47.18], [-7.9, 3.09, 44.13], [-6.01, 3.97, 44.11], [-2.91, 7.2, 42.53], [-3.81, 3.01, 41.68], [-6.96, 3.53, 40.66], [-4.56, 4.58, 39.8], [-4.76, 2.56, 38.23], [-4.38, 6.59, 38.21], [-6.79, 3.58, 35.15], [-4.9, 4.45, 35.13], [-5.1, 2.44, 33.56], [-4.19, 6.63, 32.71], [-5.85, 4.01, 31.68], [-4.94, 8.2, 30.83], [-3.69, 3.01, 29.37], [-3.31, 7.06, 29.16], [-2.71, 1.56, 53.09], [-2.32, 5.58, 53.08], [-2.52, 3.57, 51.5], [-0.11, 4.62, 50.64], [-3.27, 5.14, 49.63], [-0.86, 6.19, 48.78], [-1.07, 4.17, 47.2], [0.82, 5.05, 47.18], [-3.09, 5.19, 44.13], [-1.21, 6.07, 44.11], [-1.41, 4.05, 42.53], [1.0, 5.1, 41.68], [-2.16, 5.62, 40.66], [-3.06, 1.43, 39.8], [0.05, 4.66, 38.23], [-2.88, 3.44, 38.21], [-1.98, 5.67, 35.15], [-3.4, 1.31, 35.13], [-0.3, 4.54, 33.56], [-2.69, 3.49, 32.71], [-1.05, 6.11, 31.69], [-3.44, 5.07, 30.83], [1.09, 5.12, 29.36], [-1.83, 3.92, 29.14]], "largest_force_eV_per_A": 0.023}, "run_times": ["structure search with the learned potential PET-MAD and D3 (264 atoms): 370 s on 16 vCPUs (AMD EPYC).", "r²SCAN+rVV10 potentials and edges of a bulk crystal in our DFT code (12 atoms): 6 s on 16 vCPUs (AMD EPYC).", "HSE06 band edges of a bulk crystal in our DFT code (12 atoms): 53 s on 16 vCPUs (AMD EPYC).", "r²SCAN+rVV10 potentials and edges of a bulk crystal in our DFT code (8 atoms): 7 s on 16 vCPUs (Intel Xeon).", "HSE06 band edges of a bulk crystal in our DFT code (8 atoms): 13 s on 16 vCPUs (Intel Xeon).", "r²SCAN+rVV10 relaxation of a slab in our DFT code (264 atoms): 7,599 s on 60 vCPUs (Intel Xeon).", "r²SCAN+rVV10 single point of a slab in our DFT code (264 atoms): 1,583 s on 60 vCPUs (Intel Xeon).", "r²SCAN+rVV10 relaxation of a slab in our DFT code (144 atoms): 1,582 s on 16 vCPUs (AMD EPYC).", "r²SCAN+rVV10 single point of a slab in our DFT code (144 atoms): 567 s on 16 vCPUs (Intel Xeon).", "r²SCAN+rVV10 relaxation of a slab in our DFT code (120 atoms): 163 s on 16 vCPUs (Intel Xeon).", "r²SCAN+rVV10 single point of a slab in our DFT code (120 atoms): 226 s on 16 vCPUs (Intel Xeon)."]}